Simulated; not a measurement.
{"material": "P-62m TaN(10-10) on Pnma LaYO₃(110)", "family": "metals on semiconductors and insulators", "design": {"substrate": "LaYO3", "film": "TaN", "fit": 1}, "method": "One abrupt interface between two stoichiometric slabs in vacuum, at 0 K, with the film strained to the substrate. Indices are on the axes of each space group's standard setting. Each crystal was relaxed beforehand in r²SCAN+rVV10 in VASP. The learned potential PET-MAD ranked its faces and endings, and with D3 chose the arrangement, and but for magnetic metals and some other magnets set the film's thinning and inner displacements and each slab's far face, which DFT holds as they are. r²SCAN+rVV10 in our DFT code (PAW, 480 eV, dipole correction) relaxed up to 6 Å on each side of the interface, and the same atoms of each slab alone, for up to three pairs of endings. The values are those of the pair with the highest work of separation less the cost of its two cuts, which is the potential's less what the bare slabs gain in DFT. Band edges are those of the unstrained bulk crystals in HSE06, plus any spin–orbit shift from r²SCAN in VASP, lined up by the atoms' potentials in each slab's middle, and followed to the interface along any field there.", "check_against_measurements": {"summary": "The barriers were compared with published measurements on 249 pairs, whatever face was measured and with a pair's two barriers related by its measured gap, and were 0.45 eV off for electrons and 0.53 for holes (root mean square), with the largest misses on wide gaps. Their differences between two substrates under one metal beat predicting none, though for electrons only narrowly without the gaps of over 5 eV, but those between two metals on one substrate didn't: they were 0.44 eV off against 0.38, though 70% of those measured at 0.2 eV or more had the right sign. The works were compared with those of 62 pairs, mostly from liquid drops on ceramics or glass and then raised by 28% (the median by which the solid metals' calculated surface energies exceed their liquids' measured surface tensions), and were 0.76 J/m² too high on average, most of all on nitrides, SiC and diamond, and their differences were worse than predicting none (1.04 against 0.54 J/m²). The dipole is unchecked. Where two metals' barriers were calculated to differ by 0.65 eV or more, the measured difference was typically a third of that, so a ranking of metals is the calculation's, and may not hold in real contacts. The 25 electron barriers that were calculated at 0.6 eV or less, with 1.5 eV or more for holes, were 0.5 eV too low on average. About a fifth of the library was added after this comparison: most of its magnets, ordered alloys and semimetals, every crystal of over 24 atoms, and those with Pr, Nd or a noble gas. Eleven electron barriers with those metals, seven of them Cr's, were then 0.77 eV off, or 0.43 without Cr on BN, which was 2.2 eV too low. Three more were stopped unfinished.", "properties": {"electron barrier": {"bar": "missed, with an error in a change of substrate of 0.63 eV, against a bar of 0.40 and 1.31 for predicting no change", "least_change_taken_as_resolved": "0.65 eV"}, "hole barrier": {"bar": "missed, with an error in a change of substrate of 0.80 eV, against a bar of 0.40 and 1.71 for predicting no change", "least_change_taken_as_resolved": "0.8 eV"}}, "failed": {"a barrier's change between two metals on one substrate": "an error of 0.44 eV, against a bar of 0.40 and 0.38 for predicting no change", "work of separation": "an error in a change of 1.04 J/m², against a bar of 0.45 and 0.54 for predicting no change"}}, "known_limit": "Against measurements of liquid metals on crystals with a gap, this method's works of separation did worse than predicting no change. They are those of ideal, clean faces, and can be many times the measured ones, above all on diamond, SiC and nitrides.", "warnings": ["Nothing tests how far the two crystals would react in time, or whether this interface could be grown. Other faces, endings or oxygen contents can give very different values."], "caution": "Some of these results are doubtful; see the notes after them.", "substrate": {"formula": "LaYO3", "space_group": "Pnma", "lattice_lengths_A": [6.075, 8.487, 5.868], "face": "(110)", "cells_in_the_ending": 1, "outer_planes_before_relaxing": "La, O₂ at 0.4 Å, O at 0.9 Å, Y₂ at 1.5 Å (the cut goes through a plane of LaO₃, and leaves it partly filled, with O₂)", "on_the_relaxed_bare_face": "each element's outermost atom lies at a depth of 0.0 Å for La, 0.2 Å for O and 1.3 Å for Y", "hse06_gap_eV": 6.36, "r2scan_rvv10_gap_without_spin_orbit_coupling_eV": 4.99, "spin_orbit_coupling_included": true, "bare_ionisation_energy_eV": 5.27, "bare_electron_affinity_eV": -1.08}, "film": {"formula": "TaN", "space_group": "P-62m", "lattice_lengths_A": [5.193, 5.193, 2.905], "face": "(10-10)", "cells_in_the_ending": 1, "outer_planes_before_relaxing": "TaN, TaN at 1.6 Å, TaN at 2.9 Å", "on_the_relaxed_bare_face": "each element's outermost atom lies at a depth of 0.0 Å for Ta and 0.1 Å for N", "note": "The lattice lengths are the unstrained crystal's, and the bare levels the strained film's.", "bare_work_function_eV": 3.79}, "fit": "4 cells of TaN(10-10) on 1 of LaYO₃(110), with [0001] along [001], in 61.2 Å² and 152 atoms; the film is strained by +1.0% and +0.5% in the plane and −0.4% along its normal", "values": {"electron_barrier_eV": 2.43, "hole_barrier_eV": 3.93, "work_of_separation_J_per_m2": 2.85, "shortest_distance_across_A": 1.87, "interface_dipole_eV": 2.44}, "standard_errors": {}, "definitions": {"electron_barrier_eV": "The substrate's conduction edge less the Fermi level.", "hole_barrier_eV": "The Fermi level less the substrate's valence edge.", "work_of_separation_J_per_m2": "The energy to part the interface into two relaxed slabs, with the film still strained.", "shortest_distance_across_A": "The shortest distance between an atom of the substrate and one of the film.", "interface_dipole_eV": "How far joining raises the film's levels against the substrate's, from where a common vacuum level puts them."}, "search": ["the learned potential PET-MAD, with D3's dispersion, relaxed 48 placings of 3 pairs of endings, and has a work of separation of 3.28 J/m² for this one", "LaYO₃ ends, before relaxing and in one cell of its face, in La, O₂ at 0.4 Å, O at 0.9 Å, Y₂ at 1.5 Å (the cut goes through a plane of LaO₃, and leaves it partly filled, with O₂)", "TaN ends, before relaxing and in one cell of its face, in TaN, TaN at 1.6 Å, TaN at 2.9 Å"], "other_endings": ["in the same DFT with TaN ending in TaN, TaN at 1.8 Å, which ranks 0.23 J/m² behind: electron barrier 2.50 eV, hole barrier 3.86 eV, dipole +3.23 eV and work of separation 2.50 J/m², with a bare work function of 4.64 eV for TaN and Ta–O nearest across (its joined cell's furthest atom, of O, moved 1.54 Å; less sure, for a rearranged joined cell)", "in the same DFT with TaN ending in TaN, TaN at 1.4 Å, TaN at 3.0 Å, which ranks 0.50 J/m² behind: electron barrier 1.90 eV, hole barrier 4.46 eV, dipole +3.74 eV and work of separation 2.24 J/m², with a bare work function of 4.55 eV for TaN and Ta–O nearest across (its joined cell's furthest atom, of O, moved 1.93 Å; less sure, for a field in a slab and a rearranged joined cell)"], "bonding": "shortest distance across 1.87 Å (Ta–O, the film's atom first); contacts within 1.17 times their covalent radii and 0.7 Å of both atoms' shortest: Ta–O 6.5 per nm² at 1.87–2.15 Å, N–Y 6.5 per nm² at 2.44–2.67 Å, N–La 3.3 per nm² at 2.59–2.68 Å, Ta–La 1.6 per nm² at 3.24 Å", "structure": {"cell_A": [[5.868, 0.0, 0.0], [0.0, 10.437, 0.0], [0.0, 0.0, 46.08]], "symbols": "La O O O Y Y O O La O O La O O Y Y O O La O O La O O Y Y O O La O O La O O Y Y O O La O O La O O Y Y O O La O O La O O Y Y O O La O O La O O Y Y O O La O O La O O Y Y O O O La Ta N N Ta Ta N Ta N N Ta Ta N Ta N N Ta Ta N Ta N N Ta Ta N Ta N N Ta Ta N Ta N N Ta Ta N Ta N N Ta Ta N Ta N N Ta Ta N Ta N N Ta Ta N Ta N N Ta Ta N Ta N N Ta Ta N Ta N N Ta Ta N", "substrate_atoms": 80, "positions_from_the_learned_potential_A": [[0.0, 0.41, 6.76], [0.98, 8.81, 7.08], [3.73, 0.08, 7.16], [5.11, 2.58, 7.44], [3.12, 2.03, 8.13], [0.06, 7.21, 8.17], [1.22, 0.8, 8.68], [2.2, 3.8, 9.02], [2.73, 9.2, 8.91], [4.95, 5.61, 9.33], [1.75, 7.03, 9.39], [0.0, 3.44, 9.49], [5.05, 8.65, 9.5], [4.03, 1.31, 9.92], [5.86, 0.15, 10.55], [2.99, 5.4, 10.38], [1.8, 9.46, 11.11], [0.74, 2.08, 11.46], [0.1, 7.22, 11.51], [4.04, 3.84, 11.68], [1.2, 5.17, 11.81], [3.01, 1.76, 12.0], [3.7, 6.89, 12.02], [4.74, 10.0, 12.34], [2.93, 8.84, 12.96], [0.0, 3.62, 12.96], [1.13, 7.68, 13.57], [2.17, 0.34, 13.9], [2.84, 5.52, 13.95], [4.74, 2.06, 14.13], [1.81, 3.41, 14.26], [5.77, 10.39, 14.44], [5.1, 5.13, 14.49], [4.06, 8.23, 14.81], [0.0, 7.07, 15.43], [2.93, 1.85, 15.43], [1.81, 5.91, 16.04], [0.76, 9.01, 16.37], [0.09, 3.75, 16.42], [4.06, 0.29, 16.6], [1.13, 1.64, 16.73], [3.03, 8.62, 16.91], [3.7, 3.37, 16.96], [4.74, 6.47, 17.28], [2.93, 5.3, 17.9], [0.0, 0.08, 17.9], [1.13, 4.14, 18.51], [2.17, 7.24, 18.84], [2.84, 1.99, 18.89], [4.74, 8.96, 19.07], [1.81, 10.31, 19.2], [5.77, 6.85, 19.38], [5.1, 1.6, 19.43], [4.06, 4.7, 19.75], [0.0, 3.54, 20.37], [2.93, 8.75, 20.37], [1.67, 2.16, 21.08], [0.75, 5.46, 21.36], [0.08, 0.18, 21.31], [4.09, 7.3, 21.63], [1.17, 8.61, 21.69], [3.06, 5.16, 21.98], [3.71, 10.31, 21.84], [4.7, 3.04, 22.18], [3.03, 1.79, 22.77], [0.09, 7.01, 22.92], [1.82, 0.43, 24.25], [2.29, 3.62, 23.84], [3.02, 8.75, 23.69], [4.7, 5.56, 24.04], [2.05, 6.61, 23.84], [5.81, 3.51, 24.25], [5.29, 8.79, 24.11], [4.65, 1.29, 24.48], [0.06, 10.27, 25.49], [3.08, 5.67, 25.56], [2.97, 8.07, 26.11], [1.12, 2.89, 26.32], [4.14, 3.57, 26.12], [2.98, 1.47, 26.07], [5.86, 3.5, 39.29], [4.4, 4.95, 39.32], [4.4, 7.51, 38.39], [5.87, 5.93, 38.04], [4.4, 3.27, 36.52], [4.4, 5.32, 36.56], [5.86, 5.87, 35.05], [4.4, 7.46, 34.78], [4.4, 4.85, 33.82], [5.86, 8.47, 33.55], [4.4, 5.81, 31.99], [4.4, 7.86, 32.11], [5.86, 3.16, 30.53], [4.41, 4.77, 30.13], [4.39, 7.58, 29.51], [0.01, 6.12, 29.08], [4.45, 3.91, 27.96], [4.38, 5.98, 27.56], [5.86, 8.72, 39.29], [4.4, 10.17, 39.32], [4.4, 2.3, 38.39], [5.87, 0.71, 38.04], [4.4, 8.49, 36.52], [4.4, 0.1, 36.56], [5.86, 0.66, 35.05], [4.4, 2.24, 34.78], [4.4, 10.07, 33.82], [5.86, 3.25, 33.55], [4.4, 0.67, 32.07], [4.39, 2.69, 32.03], [0.0, 8.54, 30.67], [4.43, 10.09, 30.33], [4.37, 2.18, 29.17], [0.0, 0.51, 28.96], [4.36, 8.24, 27.62], [4.43, 10.33, 27.5], [2.93, 3.5, 39.29], [1.47, 4.95, 39.32], [1.46, 7.51, 38.39], [2.93, 5.93, 38.04], [1.47, 3.27, 36.52], [1.46, 5.32, 36.56], [2.93, 5.87, 35.05], [1.46, 7.46, 34.78], [1.46, 4.85, 33.82], [2.93, 8.47, 33.55], [1.47, 5.81, 31.99], [1.47, 7.86, 32.11], [2.92, 3.17, 30.51], [1.45, 4.77, 30.14], [1.48, 7.58, 29.49], [2.93, 6.06, 29.14], [1.32, 3.84, 27.93], [1.49, 5.9, 27.52], [2.93, 8.72, 39.29], [1.47, 10.17, 39.32], [1.46, 2.3, 38.39], [2.93, 0.71, 38.04], [1.47, 8.49, 36.52], [1.46, 0.1, 36.56], [2.93, 0.66, 35.05], [1.46, 2.24, 34.78], [1.46, 10.07, 33.82], [2.93, 3.25, 33.55], [1.47, 0.67, 32.07], [1.47, 2.69, 32.04], [2.94, 8.54, 30.67], [1.45, 10.09, 30.34], [1.47, 2.17, 29.22], [2.94, 0.47, 29.04], [1.54, 8.23, 27.61], [1.47, 10.3, 27.53]], "relaxed_positions_A": [[0.0, 0.41, 6.76], [0.98, 8.81, 7.08], [3.73, 0.08, 7.16], [5.11, 2.58, 7.44], [3.12, 2.03, 8.13], [0.06, 7.21, 8.17], [1.22, 0.8, 8.68], [2.2, 3.8, 9.02], [2.73, 9.2, 8.91], [4.95, 5.61, 9.33], [1.75, 7.03, 9.39], [0.0, 3.44, 9.49], [5.05, 8.65, 9.5], [4.03, 1.31, 9.92], [5.86, 0.15, 10.55], [2.99, 5.4, 10.38], [1.8, 9.46, 11.11], [0.74, 2.08, 11.46], [0.1, 7.22, 11.51], [4.04, 3.84, 11.68], [1.2, 5.17, 11.81], [3.01, 1.76, 12.0], [3.7, 6.89, 12.02], [4.74, 10.0, 12.34], [2.93, 8.84, 12.96], [0.0, 3.62, 12.96], [1.13, 7.68, 13.57], [2.17, 0.34, 13.9], [2.84, 5.52, 13.95], [4.74, 2.06, 14.13], [1.81, 3.41, 14.26], [5.77, 10.39, 14.44], [5.1, 5.13, 14.49], [4.06, 8.23, 14.81], [0.0, 7.07, 15.43], [2.93, 1.85, 15.43], [1.81, 5.91, 16.04], [0.76, 9.01, 16.37], [0.09, 3.75, 16.42], [4.06, 0.29, 16.6], [1.13, 1.64, 16.73], [3.03, 8.62, 16.91], [3.7, 3.37, 16.96], [4.74, 6.47, 17.28], [2.93, 5.3, 17.9], [0.0, 0.08, 17.9], [1.13, 4.14, 18.51], [2.17, 7.24, 18.84], [2.84, 1.99, 18.89], [4.74, 8.96, 19.07], [1.81, 10.31, 19.2], [5.77, 6.85, 19.38], [5.1, 1.6, 19.43], [4.06, 4.7, 19.75], [0.0, 3.54, 20.37], [2.93, 8.75, 20.37], [1.67, 2.17, 21.05], [0.73, 5.46, 21.38], [0.09, 0.16, 21.38], [4.09, 7.31, 21.64], [1.15, 8.57, 21.65], [3.05, 5.16, 22.02], [3.71, 10.3, 21.79], [4.68, 3.06, 22.15], [3.04, 1.78, 22.73], [0.08, 7.02, 22.95], [1.8, 0.37, 24.14], [2.26, 3.59, 23.74], [3.03, 8.73, 23.69], [4.65, 5.61, 24.05], [2.02, 6.61, 23.9], [5.82, 3.55, 24.2], [5.29, 8.85, 24.02], [4.71, 1.31, 24.38], [0.08, 10.3, 25.45], [3.11, 5.75, 25.65], [3.0, 8.14, 26.2], [1.16, 2.93, 26.2], [4.15, 3.61, 26.07], [3.0, 1.47, 25.97], [5.86, 3.63, 39.42], [4.4, 5.08, 39.46], [4.4, 7.64, 38.52], [5.87, 6.06, 38.18], [4.4, 3.4, 36.66], [4.4, 5.45, 36.7], [5.87, 6.0, 35.19], [4.4, 7.59, 34.92], [4.4, 4.98, 33.95], [5.87, 8.6, 33.69], [4.4, 5.99, 32.19], [4.4, 8.04, 32.22], [5.86, 3.34, 30.7], [4.41, 4.94, 30.42], [4.4, 7.63, 29.58], [0.01, 6.1, 29.22], [4.36, 3.79, 27.95], [4.37, 5.82, 27.74], [5.86, 8.85, 39.42], [4.4, 10.3, 39.46], [4.4, 2.43, 38.52], [5.87, 0.84, 38.18], [4.4, 8.62, 36.66], [4.4, 0.23, 36.7], [5.87, 0.79, 35.19], [4.4, 2.37, 34.92], [4.4, 10.2, 33.95], [5.87, 3.38, 33.69], [4.4, 0.78, 32.19], [4.4, 2.82, 32.2], [0.0, 8.66, 30.74], [4.4, 10.21, 30.42], [4.41, 2.34, 29.43], [-0.01, 0.66, 29.06], [4.42, 8.41, 27.74], [4.42, 10.51, 27.62], [2.93, 3.63, 39.42], [1.47, 5.08, 39.46], [1.47, 7.64, 38.52], [2.93, 6.06, 38.18], [1.47, 3.4, 36.66], [1.47, 5.45, 36.7], [2.93, 6.0, 35.19], [1.47, 7.59, 34.92], [1.47, 4.98, 33.95], [2.93, 8.6, 33.69], [1.46, 5.99, 32.19], [1.47, 8.04, 32.22], [2.93, 3.35, 30.69], [1.46, 4.94, 30.43], [1.48, 7.63, 29.55], [2.92, 6.07, 29.28], [1.39, 3.69, 27.9], [1.51, 5.7, 27.7], [2.93, 8.85, 39.42], [1.47, 10.3, 39.46], [1.47, 2.43, 38.52], [2.93, 0.84, 38.18], [1.47, 8.62, 36.66], [1.47, 0.23, 36.7], [2.93, 0.79, 35.19], [1.47, 2.37, 34.92], [1.47, 10.2, 33.95], [2.93, 3.38, 33.69], [1.46, 0.78, 32.19], [1.46, 2.82, 32.2], [2.94, 8.65, 30.74], [1.47, 10.21, 30.42], [1.44, 2.33, 29.44], [2.94, 0.71, 29.12], [1.5, 8.43, 27.72], [1.47, 10.49, 27.64]], "largest_force_eV_per_A": 0.05}, "notes_on_the_results": {"warnings": ["LaYO₃'s bare levels, and so the dipole, are those of its partly filled plane, and may be far from a real surface's. So may the line-up, where the crystals hardly bond.", "The joined cell has rearranged, moving an atom of O in LaYO₃ by 1.7 Å, and another search could end elsewhere."]}, "run_times": ["structure search with the learned potential PET-MAD and D3 (152 atoms): 466 s on 16 vCPUs (AMD EPYC).", "r²SCAN+rVV10 potentials and edges of a bulk crystal in our DFT code (20 atoms): 8 s on 16 vCPUs (AMD EPYC).", "HSE06 band edges of a bulk crystal in our DFT code (20 atoms): 29 s on 60 vCPUs (AMD EPYC).", "r²SCAN+rVV10 relaxation of a slab in our DFT code, 7 runs (72 to 152 atoms): 86 to 2,091 s each on 16 vCPUs (AMD EPYC, Intel Xeon).", "r²SCAN+rVV10 single point of a slab in our DFT code, 3 runs (152 atoms): 207 to 308 s each on 60 vCPUs (Intel Xeon).", "r²SCAN+rVV10 single point of a slab in our DFT code, 4 runs (72 to 80 atoms): 52 to 122 s each on 16 vCPUs (Intel Xeon)."]}